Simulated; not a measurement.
{"formula": "PmZn3P3", "space_group": "P6_3/mmc", "property": "effective masses", "method": {"name": "r²SCAN without spin–orbit coupling or phonons, as the bare bands' conductivity masses, averaged over each edge's carriers at 300 K", "program": "Our DFT code and BoltzTraP2 26.3.1"}, "notes": ["A carrier's mass is the harmonic mean over directions.", "The distance to the next band is the least at one k-point, among the states within 0.1 eV of the edge.", "Real 4f levels, which are left out, can lie within the gap, and then take the place of a band edge.", "Spin–orbit coupling splits a degenerate valence top, and can make the holes' density-of-states mass lighter.", "The remaining notes are on the crystal's structure and ground state.", "Pm is calculated as trivalent, with its 4f electrons held in the core, so their moment and levels are left out. Its PAW file is pslibrary's, regenerated with an added f projector that was set by agreement with VASP."], "caution": "Some of these results are doubtful; see the notes after them.", "values": {"electron_mass_mₑ": 0.47, "electron_masses_by_direction_mₑ": {"in the ab plane": 0.38, "along c": 0.81}, "electron_density_of_states_mass_mₑ": 1.2, "effective_density_of_conduction_states_at_300_K_per_cm3": 3.4e+19, "conduction_bottom_at": "M", "distance_to_the_next_conduction_band_eV": 0.0, "hole_mass_mₑ": 0.43, "hole_masses_by_direction_mₑ": {"in the ab plane": 0.36, "along c": 0.7}, "hole_density_of_states_mass_mₑ": 0.71, "effective_density_of_valence_states_at_300_K_per_cm3": 1.5e+19, "valence_top_at": "Γ", "distance_to_the_next_valence_band_eV": 0.0}, "structure": {"cell": {"a": 4.01, "c": 19.971}, "sites": [["Pm", "2a", 0, 0, 0], ["Zn", "2c", "1/3", "2/3", 0.25], ["Zn", "4f", "1/3", "2/3", 0.6299], ["P", "2d", "1/3", "2/3", 0.75], ["P", "4f", "1/3", "2/3", 0.0877]], "relaxed_in": "r²SCAN", "starting_structure": "a guess, made by putting other elements into another crystal's structure, and relaxing or resizing it with learned potentials"}, "ground_state": {"method": "r²SCAN", "program": "our DFT code", "energy_above_hull_meV_per_atom": 0, "magnetic_order_without_4f_moments": "none"}, "notes_on_the_results": {"notes": ["Two bands meet at the valence top, to within 5 meV.", "The gap of these bands, 0.22 eV, is well under HSE06's, 0.55, so their edges may be other states than the real ones, or have other shapes.", "The remaining notes are on the crystal's structure and ground state.", "In r²SCAN, a gap as narrow as this crystal's is often half the real one, or less."], "on_the_method": {"known_error": "These bands' gap is far from HSE06's, which our tests don't cover, and a light band's mass can then be off by a factor of two or more."}}, "run_times": {"this_property": ["Our DFT code, r²SCAN single point with band energies, 2 runs (14 atoms, 128 k-points): 14 s (bands at 28 k-points) and 15 s (bands at 19 k-points) on 4 vCPUs (Intel Xeon).", "Our DFT code, r²SCAN single point with band energies, 4 runs (14 atoms, 128 k-points): from 20 s (bands at 122 k-points) to 29 s (bands at 98 k-points) on 16 vCPUs (Intel Xeon), summing to 94 s.", "BoltzTraP2, band interpolation and Boltzmann transport (14 atoms, 7 bands, 227 irreducible k-points): 29 s on 4 vCPUs (AMD EPYC).", "Together these used 29 vCPU-minutes."]}}